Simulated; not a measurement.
{"property": "nucleation of a metal on a surface: a small cluster, flat against heaped", "metal": "Pd", "atoms": 4, "substrate": "θ-TaN(0001), with a full layer of NH in the places of the next N", "series": ["Pd clusters on θ-TaN(0001), with a full layer of NH in the places of the next N, by the number of atoms", "Clusters of 4 atoms on θ-TaN(0001), with a full layer of NH in the places of the next N, by the metal", "Clusters of 4 Pd atoms, by the substrate"], "slab": "The slab was cut from the bulk crystal, with 7 atomic layers, and Ta outermost on both sides before its top was covered. The lowest 3 are held at the bulk's places. Its cell has 108 atoms. θ-TaN has the structure of WC, and isn't the usual hexagonal phase, ε. Barrier films are mostly cubic or amorphous. The full, ordered layer is an idealised ending.", "method": "Plane-wave PAW DFT, with a dipole correction, a 3×3 k-mesh and 0.15 eV of Gaussian smearing, from which the energies are extrapolated to none. PBEsol (cutoff 510 eV) chose the structures. r²SCAN+rVV10 (510 eV) and RPBE (510 eV) relaxed those again wherever they give a value, with no wider search. All are on r²SCAN+rVV10's lattice. In the DFT code each final energy had a search for lower electronic states with collinear spins, which doesn't try every magnetic order. There is no spin–orbit, zero-point or thermal term, and no vibrations were calculated. The free atom is in each method's lowest state, which needn't be the real atom's.", "search": "The learned potentials PET-MAD-S v1.6.0 and PET-OMat-S v1.0.0 (with D3) and a third one relaxed 522 random, grown and altered starts, some of them as deep as the lone adatom, and any that split or came within 4.3 Å of its periodic image was dropped. PBEsol at 450 eV on a 2×2 k-mesh shifted off Γ began to relax 26 of their low structures, and went on with 8, of which 4 had the full settings. A potential also chose some of the relaxations' steps, but every structure here ends on DFT's own forces (at most 0.06 eV/Å, or 0.08 in the other relaxed methods).", "definitions": "A cluster is heaped if an atom sits on top of others, or stands over 1.2 Å above one and clearly further from the slab, so an upright one counts. Any other is called flat, and can be tilted, puckered or even three-dimensional. Either may be a saddle. One under which a bond of the slab has parted counts apart, as reacted. Reactions, alloying and defects weren't searched for. But for their difference, the energies are of the lower of flat and heaped, and a positive binding is a gain.", "known_errors": "This method missed our own marks against measurements. In r²SCAN+rVV10, dimers' binding on metals had a median error of 47% (0.09 eV; always guessing the measured median gives 34%), too strong in 6 of 14, with the right sign in 10 of 11 changes over 0.1 eV. Lone atoms' binding, nearly all on metals, had a median error of 26% (0.53 eV; always guessing the measured median gives 15%), too strong in 21 of 26, with the right sign in 48 of 62 changes over 0.1 eV. Whether the flat cluster of six is the lower gave the observed wetting in 50 of 59 pairs, and wrongly said 'wets' in 9 and 'does not wet' in 0, while guessing that metals alone are wetted gets 50. No nitride, silica or passivated face was among these. A search of twice the effort from another seed, on 25 random pairs of this sort, ended over 0.1 eV lower for 8 of 129 structures and as much higher for 1 (by at most 1.2 eV, or 11% of that one's binding against free atoms). It found 6 forms that the first hadn't, and missed 3. With a denser mesh (and a metal one layer thicker) or a wider sheet, the binding per atom of 12 clusters of four against free atoms moved by at most 0.09 eV (2%). Heaped less flat moved by at most 0.11 eV (10% of its mean size), but for one case whose new search missed the lowest heap, by 2.0 eV.", "doubts": ["Bulk Pd is magnetic in r²SCAN+rVV10 and RPBE, which the real metal isn't.", "Some of these results are doubtful; see the notes after them."], "energies_eV": {"heaped less flat, for the whole cluster (positive if flat is lower)": {"PBEsol": -1.19, "r²SCAN+rVV10": -1.18}, "binding per atom, against lone adatoms": {"PBEsol": 1.06, "r²SCAN+rVV10": 1.01, "RPBE": 1.2}, "binding of the last atom, against a lone adatom": {"PBEsol": 1.93, "r²SCAN+rVV10": 1.96, "RPBE": 2.09}, "energy per atom over the bulk metal": {"PBEsol": 2.08, "r²SCAN+rVV10": 2.07, "RPBE": 1.55}, "binding per atom, against free atoms": {"PBEsol": 2.37, "r²SCAN+rVV10": 2.37, "RPBE": 1.54}, "binding against two clusters, of 2 and 2 atoms": {"PBEsol": 2.59, "r²SCAN+rVV10": 2.82, "RPBE": 3.03}}, "agreement_on_the_sign": {"heaped less flat, for the whole cluster (positive if flat is lower)": "all 2 methods agree", "binding per atom, against lone adatoms": "all 3 methods agree"}, "changes_of_form": ["In RPBE the flat cluster became heaped."], "structures_in_PBEsol": {"surface_cell_ang": [[10.15, 0.0], [-5.07, 8.79]], "flat": {"shape": "planar", "raised_atoms": 0, "distances_between_neighbours_ang": [2.52, 2.54, 2.54, 2.54, 2.55], "each_atom's_nearest_in_the_slab_ang": ["H 1.92", "H 2.03", "H 2.04", "H 1.93"], "heights_over_the_clean_slab's_highest_atom_but_H_ang": [2.96, 3.06, 3.06, 2.96], "largest_move_of_a_slab_atom_but_H_ang": 0.03, "bader_charge_e": -0.37, "atoms'_Hirshfeld_moments_muB": [0.2, 0.3, 0.3, 0.2], "moment_of_the_cell_muB": 1.3, "work_function_eV": 4.44, "binding_within_the_cluster_lifted_off_and_frozen_eV": 6.86, "binding_of_that_frozen_cluster_to_the_slab_eV": 1.42, "distance_to_its_periodic_image_ang": 5.7, "atoms_from_its_middle_ang": ["Pd 1.09 -1.92 -0.05", "Pd -1.09 -0.62 0.05", "Pd 1.09 0.62 0.05", "Pd -1.09 1.92 -0.05"], "nearest_slab_atoms_ang": ["H 1.17 -2.10 -1.96", "H -1.23 2.05 -1.97", "H -1.20 -0.70 -1.98", "H 1.15 0.65 -1.98", "N 1.24 -2.23 -3.03", "N -1.30 2.16 -3.04", "N 1.23 0.70 -3.04", "N -1.30 -0.76 -3.04"]}, "heaped": {"shape": "three-dimensional", "raised_atoms": 2, "distances_between_neighbours_ang": [2.54, 2.56, 2.57, 2.58, 2.58, 2.63], "each_atom's_nearest_in_the_slab_ang": ["H 2.52", "H 2.86", "H 2.12, H 2.15, N 2.17, H 2.33, N 2.39", "H 2.11, N 2.13, H 2.16"], "heights_over_the_clean_slab's_highest_atom_but_H_ang": [3.48, 3.59, 1.68, 1.77], "largest_move_of_a_slab_atom_but_H_ang": 0.12, "bader_charge_e": -0.01, "atoms'_Hirshfeld_moments_muB": [0.2, 0.2, 0.1, 0.1], "moment_of_the_cell_muB": 0.5, "work_function_eV": 4.16, "binding_within_the_cluster_lifted_off_and_frozen_eV": 7.73, "binding_of_that_frozen_cluster_to_the_slab_eV": 1.74, "distance_to_its_periodic_image_ang": 7.6, "atoms_from_its_middle_ang": ["Pd 1.31 -0.07 0.85", "Pd -1.22 0.11 0.96", "Pd 0.06 1.29 -0.95", "Pd -0.15 -1.33 -0.86"], "nearest_slab_atoms_ang": ["H -1.70 -2.42 -1.77", "H 1.48 2.74 -1.58", "N -1.29 -1.88 -2.57", "H -1.88 0.81 -1.74", "H 1.60 -0.32 -1.63", "N -1.36 1.13 -2.59", "N 1.26 2.55 -2.59", "N 1.37 -0.41 -2.66", "H 1.30 -3.38 -1.58", "Ta 0.38 1.04 -3.83", "N 1.28 -3.37 -2.61", "H -1.28 3.94 -1.61", "Ta 0.40 -1.87 -3.82"]}}, "lone_adatom": {"binding_against_the_free_atom_eV": {"PBEsol": 1.31, "r²SCAN+rVV10": 1.37, "RPBE": 0.34}, "in_PBEsol": {"each_atom's_nearest_in_the_slab_ang": ["H 2.10, H 2.13, H 2.13, N 2.31, N 2.45, N 2.46"], "heights_over_the_clean_slab's_highest_atom_but_H_ang": [1.65], "largest_move_of_a_slab_atom_but_H_ang": 0.09, "bader_charge_e": 0.04, "atoms'_Hirshfeld_moments_muB": [0.0], "moment_of_the_cell_muB": 0.0, "work_function_eV": 3.11}}, "free_atom's_unpaired_electrons": {"PBEsol": 0.0, "r²SCAN+rVV10": 0.0, "RPBE": 0.0}, "bulk_metal_cohesive_energy_eV": {"PBEsol": 4.44, "r²SCAN+rVV10": 4.44, "RPBE": 3.09}, "clean_slab_in_PBEsol": {"work_function_eV": 2.85}, "other_runs": "Those of the lone adatom, the clean slab and the other references are in this pair's record of two atoms, and each smaller cluster's in its own.", "notes_on_the_results": {"doubts": ["The flat cluster rests on top of the surface's caps, 1.3 Å higher than the foot of the heaped one, which reaches between them, so heaped less flat isn't a preference of shape. Starts at the lone adatom's depth left no lower intact flat one, though a flat one between them may have been missed.", "The lone adatom is only metastable. A separate search found one that stretches or opens a bond of the surface, and is more strongly bound by 0.28 eV in r²SCAN+rVV10 (17% of its binding) and 0.34 eV in RPBE (50% of its binding).", "With 2 Pd a reacted structure lies lower in PBEsol, so the intact ones that the energies use are only metastable.", "The program questioned the state or energy of the lone adatom in r²SCAN+rVV10 (lower_energy_magnetic_state), the flat cluster of 3 in r²SCAN+rVV10 (lower_energy_magnetic_state), the heaped cluster of 3 in r²SCAN+rVV10 (lower_energy_magnetic_state), the flat cluster in r²SCAN+rVV10 (lower_energy_magnetic_state), the heaped cluster in r²SCAN+rVV10 (lower_energy_magnetic_state) and the clean slab in r²SCAN+rVV10 (lower_energy_magnetic_state).", "The clean slab is magnetic in r²SCAN+rVV10, which may be an artefact, and the energies there include whatever of that magnetism the metal quenches."]}, "run_times": ["relaxations with a learned potential, and not DFT, 5 runs (112 atoms): 1 to 33 s each on one shared H100.", "search for a cluster's structures on the learned potential PET-MAD-S v1.6.0 (112 atoms): 994 s on 8 vCPUs (AMD EPYC).", "search for a cluster's structures on the learned potential PET-OMat-S v1.0.0 (112 atoms): 810 s on 8 vCPUs (AMD EPYC).", "PBEsol points of a first look at a cluster, in the DFT code, 6 runs (112 atoms): 105 to 433 s each on 8 vCPUs (AMD EPYC, Intel Xeon).", "PBEsol points of a first look at a cluster (first steps chosen on PET-MAD-S v1.6.0, corrected to them), in the DFT code, 8 runs (112 atoms): 119 to 369 s each on 8 vCPUs (AMD EPYC, Intel Xeon).", "PBEsol points of a first look at a cluster (first steps chosen on PET-OMat-S v1.0.0, corrected to them), in the DFT code, 12 runs (112 atoms): 128 to 557 s each on 8 vCPUs (AMD EPYC, Intel Xeon).", "PBEsol points that relax a cluster (first steps chosen on PET-MAD-S v1.6.0, corrected to them), in the DFT code, 2 runs (112 atoms): 248 to 857 s each on 8 vCPUs (Intel Xeon).", "PBEsol points that relax a cluster (first steps chosen on PET-OMat-S v1.0.0, corrected to them), in the DFT code, 2 runs (112 atoms): 128 to 497 s each on 8 vCPUs (AMD EPYC).", "PBEsol points that relax a cluster, with the search for lower states (first steps chosen on PET-OMat-S v1.0.0, corrected to them), in the DFT code, 2 runs (112 atoms): 811 to 1,191 s each on 32 vCPUs (AMD EPYC, Intel Xeon).", "PBEsol points that relax a cluster, with the search for lower states, in the DFT code, 2 runs (112 atoms): 1,441 to 2,346 s each on 32 vCPUs (Intel Xeon).", "PBEsol points that relax a cluster, with the search for lower states (first steps chosen on PET-MAD-S v1.6.0, corrected to them), in the DFT code (112 atoms): 703 s on 32 vCPUs (AMD EPYC).", "search for a cluster's structures at the lone adatom's depth, on the learned potential PET-MAD-S v1.6.0 (112 atoms): 303 s on 16 vCPUs (AMD EPYC).", "search for a cluster's structures at the lone adatom's depth, on the learned potential PET-OMat-S v1.0.0 (112 atoms): 141 s on 16 vCPUs (AMD EPYC).", "r²SCAN+rVV10 points that relax a cluster, with the search for lower states (first steps chosen on PET-MAD-S v1.6.0, corrected to them), in the DFT code (112 atoms): 4,451 s on 32 vCPUs (Intel Xeon).", "RPBE points that relax a cluster, with the search for lower states (first steps chosen on PET-MAD-S v1.6.0, corrected to them), in the DFT code (112 atoms): 1,491 s on 32 vCPUs (AMD EPYC).", "PBEsol single points of a cluster lifted off its slab, with the search for lower states, in the DFT code, 2 runs (4 atoms): 47 to 48 s each on 8 vCPUs (AMD EPYC).", "r²SCAN+rVV10 points that relax a cluster, with the search for lower states, in the DFT code (112 atoms): 3,314 s on 32 vCPUs (AMD EPYC).", "RPBE points that relax a cluster, with the search for lower states, in the DFT code, 2 runs (112 atoms): 1,057 to 2,907 s each on 32 vCPUs (AMD EPYC, Intel Xeon)."]}